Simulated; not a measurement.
{"formula": "Sc8NiAu2", "space_group": "C2/m", "property": "magnetic ground state among collinear orders", "method": {"name": "r²SCAN", "program": "dft", "known_error": "On metals of V to Ni other than oxides and halides in our tests, it told rightly whether a magnet has a net moment or is an antiferromagnet in 82 of 96, made strong magnets' net moments 14% too large on average, and gave moments to 13 of 22 that have no magnetic order. Its competing phases and elements may have used any of our builds. Put on one zero, their energies agreed within 0.13 meV per atom in nine of ten, but about one magnetic run in fifty ended in another state."}, "notes": ["The moments are spins alone, and a site's is that within a sphere whose radius is about 0.4 of its atom's shortest bond.", "A label such as Sc1 counts that element's sites, in the structure's order.", "The values with spin–orbit coupling rest on a further run, with no atom moved and the spins started along c. All the others leave it out.", "The polarisation is averaged over about 0.1 eV.", "Moments that are too large can reverse the polarisation's sign, as they do in iron.", "In our tests r²SCAN made most magnetic metals' net moments too large, a few by over half. A weak moment can be several times too large, and even a large one may not be real."], "caution": "Some of these results are doubtful; see the notes after them.", "structure": {"cell": {"a": 16.003, "b": 4.784, "c": 6.355, "beta": 108.24}, "sites": [["Sc", "4i", 0.0923, 0, 0.4407], ["Sc", "4i", 0.1595, 0, 0.9612], ["Sc", "4i", 0.3006, 0, 0.7033], ["Sc", "4i", 0.4747, 0, 0.2143], ["Ni", "2a", 0, 0, 0], ["Au", "4i", 0.3162, 0, 0.2926]], "relaxed_in": "r²SCAN", "starting_structure": "a guess, made by putting other elements into a known structure and scaling its cell"}, "values": {"magnetic_order": "ferromagnetic", "kind_of_order_is_decided_in_this_method": false, "net_moment_μB_per_formula_unit": 1.99, "magnetisation_T": 0.1, "site_moments_μB": {"Sc1": 0.25, "Sc2": -0.04, "Sc3": 0.07, "Sc4": 0.11, "Ni": 0.53}, "spin_polarisation_at_fermi_level_percent": 78, "with_spin_orbit": {"sizes_of_spin_moments_μB": {"Sc": {"from": 0.04, "to": 0.25}, "Ni": 0.53}, "net_spin_moment_μB_per_formula_unit": 2.02}, "without_it_on_the_same_k_points": {"sizes_of_spin_moments_μB": {"Sc": {"from": 0.04, "to": 0.25}, "Ni": 0.53}, "net_spin_moment_μB_per_formula_unit": 2.0}, "list_of_orders": [{"order": "parallel spins", "energy_meV_per_magnetic_atom": 0}, {"order": "spins opposed in none of the Ni–Sc1 pairs at 2.73 Å, none of the Sc1–Sc1 pairs at 4.78 Å, none of the Ni–Ni pairs at 4.78 Å, all of the Sc1–Sc1 pairs at 5.42 Å and none of the Ni–Ni pairs at 6.36 Å", "energy_meV_per_magnetic_atom": 3.2}, {"order": "spins opposed in none of the Ni–Sc1 pairs at 2.73 Å, half of the Ni–Ni pairs at 4.78 Å, none of the Sc1–Sc1 pairs at 5.42 Å and half of the Ni–Ni pairs at 6.36 Å (0.3 μB on only half of the Sc)", "energy_meV_per_magnetic_atom": 34}, {"order": "spins opposed in all of the Ni–Sc1 pairs at 2.73 Å, none of the Sc1–Sc1 pairs at 4.78 Å, none of the Ni–Ni pairs at 4.78 Å, none of the Sc1–Sc1 pairs at 5.42 Å and all of the Ni–Ni pairs at 6.36 Å (0.2 μB on only half of the Sc)", "energy_meV_per_magnetic_atom": 42}]}, "ground_state": {"method": "r²SCAN", "program": "dft", "energy_above_hull_meV_per_atom": 28}, "notes_on_the_results": {"notes": ["By their coarse meshes of k-points, the list's energies can be several meV off.", "The magnetic order is undecided, since the lowest states are too close to rank with confidence. One of them has opposed spins and no net moment, and the values are for another.", "This is the lowest state found from 16 collinear starts. The list's distances and energies, per Ni, are from rougher runs with fewer k-points, on the structure relaxed from parallel spins. With the two compared states relaxed and with the full k-points, the best other state lies 2.6 meV per Ni higher. Most of the moment lies outside the spheres of the atoms that count as magnetic, so these energies aren't couplings between those atoms' spins. The list leaves out further states, from +52 up."]}}